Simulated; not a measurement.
{"formula": "NaGdP2S6", "space_group": "P-1", "property": "orbital make-up of the electronic states", "method": {"name": "r²SCAN, with Löwdin's projections of the states", "program": "our DFT code", "known_error": "In our tests on 61 crystals, our DFT code and VASP agreed within 0.05 eV on a centre and 1 point on a share nine times in ten, but another choice of orbitals often changes a share by 10 to 60% of itself, and typically moves a centre by 0.1 eV, or by 0.3 for an early metal's d and 0.7 for a metal's p."}, "notes": ["Our DFT code projects the states on free atoms' orbitals, made orthogonal by Löwdin's method, and our own script averages over energy, so counts and shares are approximate.", "A shell's centre is the mean energy of the middle 80% of its filled states, over all its element's atoms, and its marks are the means around their 10% and 90% points. Its count includes its share of the bonds, so a formally empty shell has one too.", "r²SCAN puts Gd's filled 4f states about 3 eV too high, and its empty ones too low.", "Energies are from the valence-band top, and states are counted down to −12 eV, or −17 for Gd 5d, P 3p and S 3p. A shell may have gaps between its marks, so its centre is a mean and needn't be a level. Weight in a distant band can pull a mark far out, and the centre too.", "The shares of the highest filled and the lowest empty state are means over any states that are degenerate with them. Those within 0.3 eV can differ, since a flatter band nearby can outweigh that state.", "The rest of the states lies in shells that aren't named, such as most elements' outer s, or in no orbital, as between the atoms. Most metals' empty p shells aren't projected on, so their neighbours' counts and shares take in part of that weight.", "The d shell of Gd is wide enough to take in part of the neighbours' states, so its weight in the filled states can be too high.", "These states are calculated without spin–orbit coupling, which would split Gd 4f.", "The remaining notes are on the crystal's structure and ground state.", "The gap in r²SCAN is typically 20 to 30% too narrow, by our tests.", "r²SCAN can choose the wrong magnetic order, or give one to a crystal that really has none."], "caution": "The crystal's structure or ground state is in some doubt; see the notes after the results.", "structure": {"cell": {"a": 6.966, "b": 7.205, "c": 9.188, "alpha": 87.2, "beta": 87.83, "gamma": 87.68}, "sites": [["Na", "2i", 0.0291, 0.1011, 0.2228], ["Gd", "2i", 0.4798, 0.6187, 0.2491], ["P", "2i", 0.1464, 0.5394, 0.5296], ["P", "2i", 0.4347, 0.8928, 0.9358], ["S", "2i", 0.1425, 0.5353, 0.7498], ["S", "2i", 0.1941, 0.7881, 0.4298], ["S", "2i", 0.2071, 0.8023, 0.0596], ["S", "2i", 0.3316, 0.3372, 0.4542], ["S", "2i", 0.3572, 0.3154, 0.0617], ["S", "2i", 0.3732, 0.0164, 0.7415]], "relaxed_in": "r²SCAN", "starting_structure": "a guess, made by putting other elements into another crystal's structure, and relaxing or resizing it with learned potentials"}, "values": {"filled_shells": {"Gd 5d": {"electrons_per_atom": 1.7, "centre_eV": null, "lower_mark_eV": null, "upper_mark_eV": -0.8}, "Gd 4f": {"electrons_per_atom": 7.1, "centre_eV": -4.48, "lower_mark_eV": -4.6, "upper_mark_eV": -4.4}, "P 3p": {"electrons_per_atom": 2.9, "centre_eV": null, "lower_mark_eV": null, "upper_mark_eV": -2.8}, "S 3p": {"electrons_per_atom": 4.6, "centre_eV": -2.18, "lower_mark_eV": -5.5, "upper_mark_eV": -0.5}}, "shares_within_0.3_eV_of_the_valence_band_top_percent": {"S 3p": 91, "P 3p": 3, "Gd 5d": 2, "the rest": 4}, "shares_within_0.3_eV_of_the_conduction_band_bottom_percent": {"Gd 4f": 96, "S 3p": 1, "Gd 5d": 1, "the rest": 2}, "shares_of_the_highest_filled_state_percent": {"S 3p": 94, "P 3p": 2, "the rest": 3}, "shares_of_the_lowest_empty_state_percent": {"Gd 4f": 91, "S 3p": 2, "Gd 5d": 2, "P 3p": 1, "the rest": 4}, "other_spins_edge_below_the_valence_band_top_eV": 0.02, "other_spins_edge_above_the_conduction_band_bottom_eV": 0.26, "top_and_bottom_have_opposite_spins": true}, "ground_state": {"method": "r²SCAN", "program": "our DFT code", "energy_above_hull_meV_per_atom": 0, "magnetic_order": "ferromagnetic", "kind_of_order_is_decided_in_this_method": false}, "notes_on_the_results": {"notes": ["Part of Gd 5d lies far down, among the s bands, which pull its lower mark down to −12.0 eV, and can pull its centre too, which comes out at −3.31 eV, so neither is given as a value.", "Part of P 3p lies far down, among the s bands, which pull its lower mark down to −12.8 eV, and can pull its centre too, which comes out at −7.05 eV, so neither is given as a value.", "The remaining notes are on the crystal's structure and ground state.", "The magnetic order is undecided, since the lowest states are too close to rank with confidence."]}, "run_times": {"this_property": ["Our DFT code, r²SCAN single point with density of states (20 atoms, 48 k-points, 384-point k-mesh for the density of states, spin-polarised): 3.5 min on 16 vCPUs (Intel Xeon)."]}}